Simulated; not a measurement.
{"formula": "Ac3UO6Cl3", "space_group": "P6_3/m", "property": "Bader charges", "method": {"name": "r²SCAN, with Bader's analysis of the density", "program": "our DFT code", "known_error": "In our tests on over 100 crystals, our DFT code's and VASP's mean charges of an element differed by 0.01 e in the median, and by about 0.3 e at most, in perchlorates, where our DFT code's match a calculation with all the electrons."}, "notes": ["A Bader charge is not an oxidation state: in a salt it's usually smaller, and in an alloy it also counts how the atoms share the space.", "Our own script averages the atoms' charges, and gives any maximum of the density on a bond between two like atoms of a non-metal or metalloid to those atoms.", "The values leave out spin–orbit coupling.", "The remaining notes are on the crystal's structure and ground state.", "Where empty 5f levels set the gap, that in r²SCAN can be far narrower than a hybrid functional's, and we haven't tested it against measurement.", "With spin–orbit coupling a gap in r²SCAN is usually too narrow, so it needn't be nearer the real one than the gap without."], "caution": "The crystal's structure or ground state is in some doubt; see the notes after the results.", "structure": {"cell": {"a": 9.806, "c": 5.765}, "sites": [["Ac", "6h", 0.4038, 0.09, 0.25], ["U", "2c", "1/3", "2/3", 0.25], ["O", "12i", 0.1567, 0.5215, 0.0147], ["Cl", "6h", 0.0559, 0.8058, 0.25]], "relaxed_in": "r²SCAN", "starting_structure": "a guess, made by putting other elements into another crystal's structure, and relaxing or resizing it with learned potentials"}, "values": {"mean_charges_e": {"Ac": 2.32, "U": 2.91, "O": -1.26, "Cl": -0.78}, "mean_basin_volumes_Å3": {"Ac": 21.2, "U": 14.3, "O": 13.1, "Cl": 27.8}}, "ground_state": {"method": "r²SCAN", "program": "our DFT code", "energy_above_hull_meV_per_atom": 0, "magnetic_order": "none"}, "notes_on_the_results": {"notes": ["The remaining notes are on the crystal's structure and ground state.", "The ground state's band edges weren't searched for again with spin–orbit coupling, so its gap with that may be too wide."]}, "run_times": {"this_property": ["Our DFT code, r²SCAN single point with Bader charges (26 atoms, 112 k-points): 17 s on 16 vCPUs (Intel Xeon)."]}}